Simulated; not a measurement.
{"capacitor": "A film of polar (Pca2₁) Hf₀.₅Zr₀.₅O₂ (001), 8 cation planes thick, at the polar bulk's lattice, between W(110) electrodes, polarised upwards, with one added O atom between cation planes 7 and 8", "model": "It's a periodic stack at 0 K, which starts as one domain with abrupt, coherent interfaces, though the search may move their outermost anions. One slab of the electrode joins the film's top to the next image's bottom, which shorts the capacitor. The cell's area is 79.2 Å², each plane has 6 of the film's cations, and the electrodes are strained onto it. The alloy is one ordered arrangement, with the same composition in every layer, so its gap can differ from a random alloy's. Unless a change is named, the film starts stoichiometric, with each face ending in half of a plane of O, one for each outermost cation. Polarisation is counted from the cubic fluorite's, with every O kept between its two planes of cations.", "method": "Plane-wave PAW DFT in VASP 6.6.1 at 520 eV, with 2 irreducible k-points, Gaussian smearing of 0.15 eV and no spin. For each face the learned potential PET-MAD proposed structures, from a basin-hopping search of the registry and the outermost atoms' places, at one orientation of the electrode. Where it found several low ones, they were ranked by three DFT steps each, in a film of 6 cation planes whose middle was held as in the bulk. The whole stack's atoms and its third cell vector were then relaxed in r²SCAN+rVV10, with PET-MAD proposing the steps. Every other method is a single point on that structure. In that relaxed stack PET-MAD tried 24 places for the atom. After three DFT steps its best starts had 0.00 eV and 0.01 eV over the one that was relaxed in r²SCAN+rVV10, as a neutral cell. The defect repeats every 79 Å² (1.3×10¹⁴ cm⁻²), with its nearest image 5.2 Å away. A defect can trade electrons with the electrodes, and a charged one is then a sheet of charge, which can cost more than a dilute one would. The O comes from O₂ at 0 K, with no zero-point energy or correction of the molecule's binding. Where atoms took each other's sites, the defect is given where it ended. The bands' shifts are those of the electrostatic potential at the cations. A barrier is the distance from the Fermi level to the film's band edge, extrapolated to its outermost cations along the straight line of the electrostatic potential at its middle's atoms, whose slope is the field. In a polar (001) fluorite that line is fitted with a tail from each face, which falls to 31% a plane, so its field is the one that the middle would have without the faces' distortions. r²SCAN+rVV10's edges are those of a crystal that repeats the film's middle, on a Γ-centred mesh and without spin–orbit coupling. A layer's offset is null where it lacks a fifth or more of the bulk's anions.", "known_errors": "These energies have no measured values to be checked against. Faces of nearly the same energy can have very different barriers, and the search can miss a lower one. Between HfO₂, Hf₀.₅Zr₀.₅O₂ and ZrO₂ on one electrode, beyond the usual shift between those films, 30% of the barriers differed by over 0.25 eV (14% of their mean), and the worst by 2.5 eV, which can reverse the change on switching. So such a difference may come from the face that was found, and not from the film or electrode.", "numerical_checks": "The relaxation took 9 DFT points, and left a largest force of 0.055 eV/Å. A single point with spin ended with no moment over 0.05 µB.", "the_film's_bulk": {"lattice": "stress-free", "atoms_in_its_cell": 12, "that_cell's_r²SCAN+rVV10_edges_A": [5.245, 5.035, 5.057], "angles_deg": [90.0, 90.0, 90.0], "gaps_eV": {"r²SCAN+rVV10": 4.59, "PBEsol": 4.03, "LDA": 3.97, "RPBE": 4.14, "TASK": 5.33, "HSE06": 5.75}, "the_polar_phase's_r²SCAN+rVV10_polarisation_across_the_film_uC_per_cm2": 54.7, "its_PBEsol_optical_permittivity": 5.22}, "the_electrodes": {"crystal": "bcc W", "face": "W(110)", "r²SCAN+rVV10_bulk_a_b_c_A": [3.153, 3.153, 3.153], "principal_strains_to_fit_the_film_percent": [2.1, 0.3], "atomic_planes": 5, "atoms_in_its_first_plane": {"W": 11}}, "energy_to_make_it_eV": {"r²SCAN+rVV10": -2.64, "PBEsol": -2.37, "LDA": -2.87, "RPBE": -1.75, "the_methods_agree_in_sign": "yes", "PBEsol_on_a_finer_k-mesh": -2.4}, "without_the_defect": {"outcome": "It stays polar, with 107% of the bulk's polarisation across its middle.", "r²SCAN+rVV10_barriers_at_the_bottom_and_top_eV": {"for_electrons": [1.56, 2.04], "for_holes": [3.06, 2.58]}, "r²SCAN+rVV10_upward_field_MV_per_cm": 2.7}, "r²SCAN+rVV10_surroundings": {"the_moved_or_added_atom": {"height_above_the_bottom_cation_plane_A": 17.11, "its_nearest_atoms_A": "Zr 2.02; Hf 2.05; Zr 2.14; O 2.30; O 2.38; O 2.46; O 2.49; O 2.58", "Bader_charge_e": -1.27}, "electrons_that_the_electrode's_own_atoms_gain_at_the_bottom_and_top_by_Bader": [-0.08, -0.59], "cation_planes_from_the_bottom": {"height_A": [0.0, 2.5, 5.03, 7.55, 10.07, 12.59, 15.09, 17.53], "cations'_offset_above_their_layer's_anions_A": [null, 0.3, 0.31, 0.32, 0.32, 0.33, 0.33, null], "that_offset_in_the_bulk_A": [0.29, 0.29, 0.29, 0.29, 0.29, 0.29, 0.29, 0.29], "states_at_the_Fermi_level_per_eV_and_cation": [0.1, 0.0052, 0.00027, 2.1e-05, 4.8e-05, 0.00057, 0.0077, 0.19], "cations'_mean_Bader_charge_e": [2.45, 2.67, 2.67, 2.67, 2.67, 2.67, 2.66, 2.37], "that_offset_without_the_defect_A": [null, 0.29, 0.31, 0.31, 0.31, 0.32, 0.32, null], "the_defect's_shift_of_the_bands_against_the_Fermi_level_eV": [0.03, 0.08, 0.12, 0.16, 0.19, 0.18, 0.15, -0.17]}}, "r²SCAN+rVV10_structure": {"formula": "O97Hf24Zr24W55", "cell_A": [[5.245, 0.0, 0.0], [0.005, 15.105, 0.0], [-0.323, 3.488, 31.825]], "only_these_atoms_are_printed": "those within 4.5 Å of the defect", "atoms_x_y_z_A": "O 1.96 1.68 13.07; O 1.22 3.99 13.77; O 3.84 3.56 13.83; Hf 5.04 4.95 15.00; Hf 5.05 14.99 15.01; Zr 2.36 2.59 15.05; O 3.16 0.67 15.32; O 0.40 1.76 15.37; O 3.29 5.91 15.64; O 1.28 4.10 16.23; O 4.00 3.66 16.39; O 1.25 14.15 16.46; O 3.95 13.66 16.48; O 2.12 2.05 17.11; Zr 2.78 0.16 17.36; Hf 0.19 2.67 17.45; Zr 2.72 4.87 17.57; O 4.61 0.93 17.97; O 0.84 5.68 18.10; O 2.23 1.04 19.18; W 4.18 1.21 20.13; W 3.77 3.93 20.24; W 1.40 2.56 20.27; W 1.60 14.73 20.40"}, "run_times": ["r²SCAN+rVV10 relaxation of the film's bulk crystal in VASP (12 atoms): 974 s on 32 vCPUs (AMD EPYC).", "r²SCAN+rVV10, PBEsol, LDA, RPBE, TASK band edges of the film's bulk crystal in VASP (12 atoms): 110 s on 32 vCPUs (AMD EPYC).", "HSE06 band edges of the film's bulk crystal in VASP (12 atoms): 2,856 s on 32 vCPUs (AMD EPYC).", "r²SCAN+rVV10 Berry phases and PBEsol optical permittivity of the film's bulk crystal in VASP (12 atoms): 1,084 s on 32 vCPUs (AMD EPYC).", "r²SCAN+rVV10 relaxation of an electrode's bulk crystal in VASP (2 atoms): 181 s on 16 vCPUs (AMD EPYC).", "r²SCAN+rVV10 relaxation and single points of a molecule in VASP (2 atoms): 313 s on 16 vCPUs (AMD EPYC).", "search for an interface's structure with the learned potential PET-MAD, 2 runs (127 atoms): 578 to 656 s each on 32 vCPUs (Intel Xeon).", "first relaxation of a capacitor with the learned potential PET-MAD, 8 runs (163 to 199 atoms): 20 to 67 s each on 8 vCPUs (AMD EPYC).", "r²SCAN+rVV10 relaxation of a capacitor in VASP, with steps from PET-MAD, 11 runs (163 to 200 atoms): 1,349 to 4,425 s each on 32 vCPUs (AMD EPYC, Intel Xeon).", "search for a defect's site with the learned potential PET-MAD (199 atoms): 150 s on 32 vCPUs (AMD EPYC).", "r²SCAN+rVV10 single point of a capacitor in VASP, with Bader charges by critic2, 2 runs (199 to 200 atoms): 1,263 to 2,313 s each on 32 vCPUs (AMD EPYC).", "PBEsol, LDA, RPBE single points of a capacitor in VASP, 2 runs (199 to 200 atoms): 1,621 to 3,500 s each on 32 vCPUs (AMD EPYC).", "PBEsol single point of a capacitor in VASP, 2 runs (199 to 200 atoms): 1,467 to 2,415 s each on 32 vCPUs (AMD EPYC, Intel Xeon).", "r²SCAN+rVV10 single point of a capacitor with spin in VASP, 2 runs (199 to 200 atoms): 2,469 to 4,184 s each on 32 vCPUs (AMD EPYC).", "tighter r²SCAN+rVV10 single point of a capacitor with spin in VASP (199 atoms): 4,264 s on 32 vCPUs (AMD EPYC).", "TASK single point of a capacitor in VASP (199 atoms): 2,053 s on 32 vCPUs (AMD EPYC).", "r²SCAN+rVV10 band edges and Berry phase of a crystal that repeats the film's middle in VASP (12 atoms): 81 s on 32 vCPUs (AMD EPYC)."]}